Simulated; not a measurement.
{"formula": "Ca2Pd3O8", "space_group": "R-3m", "property": "lattice thermal conductivity", "of": {"temperature_K": 600}, "method": {"name": "the phonons' Boltzmann equation with three-phonon, four-phonon and isotope scattering, and wave-like tunnelling between branches, on forces from r²SCAN", "program": "The DFT code, phono3py 4.13 and FourPhonon 1.3, with our own scripts for the force constants", "known_error": "In our test of r²SCAN near 300 K on 44 crystals that are bonded in three dimensions, it lay typically 13% above single crystals' measured values and 50% above polycrystals', and one in ten was off by a factor of 2."}, "notes": ["The conductivity is a mean over directions, for the perfect lattice as it is at 0 K, whether or not that survives to this temperature.", "The force constants were fitted to the forces in 88 randomly displaced supercells, with Born charges found by perturbation theory with r²SCAN.", "The strongest bonds set the cubic forces' share, which says little of a loosely held atom.", "The carriers' medians are weighted by the heat that each mode carries, and that of the free path needn't be the product of the other two. These medians follow whichever modes still carry the heat, so more scattering can raise them.", "Branches are counted from the lowest at each wavevector.", "The phonons' mesh has 729 wavevectors, and a listed mode's share of the heat is that of all its equivalent wavevectors together. The modes nearest Γ also stand for the longer waves that the mesh misses, so their shares, and those of the lowest frequencies, depend on the mesh.", "Tunnelling between branches is in the conductivity, and is left out of the shares of the heat and of the medians.", "The crystal is taken as perfectly ordered, and any mixing of its elements on one kind of site, as in a solid solution, would usually lower the conductivity, and greatly if their masses differ widely.", "An element's sites are numbered in the order in which the structure lists them.", "Wavevectors q are in the reciprocal axes of the conventional cell.", "The remaining notes are on the crystal's structure and ground state.", "In our tests on compounds of Rh, Ir, Pd, Pt or Au with oxygen or a halogen, the gap in r²SCAN was typically 30 to 50% narrower than HSE06's, which may itself be too wide."], "caution": "The crystal's structure or ground state is in some doubt; see the notes after the results.", "values": {"conductivity_W_per_m_K": 12, "conductivity_by_axis_W_per_m_K": {"a": 14, "b": 14, "c": 7.7}, "isotopically_pure_conductivity_W_per_m_K": 12, "conductivity_in_100_nm_grains_W_per_m_K": 8.0, "conductivity_by_axis_within_one_100_nm_grain_W_per_m_K": {"a": 9.6, "b": 9.6, "c": 4.8}, "frequency_below_which_heat_is_carried_in_100_nm_grains_cm-1": {"50%": 101, "90%": 277}, "percent_of_heat_by_the_lowest_three_branches_in_100_nm_grains": 64, "lattice_thermal_diffusivity_mm2_per_s": 4.1, "isochoric_heat_capacity_MJ_per_m3_K": 2.97, "heat_carriers": {"median_free_path_nm": 35, "median_speed_km_per_s": 3.3, "median_lifetime_ps": 9.6, "percent_of_heat_capacity_that_carries_half_the_heat": 1.6}, "frequency_below_which_heat_is_carried_cm-1": {"50%": 84, "90%": 213}, "percent_of_heat_by_frequency_cm-1": {"0 to 50": 28, "50 to 100": 34, "100 to 150": 17, "150 to 200": 10, "200 to 250": 3, "250 to 300": 2, "300 to 350": 1, "over 350": 5}, "percent_of_heat_by_branch": {"1": 22, "2": 27, "3": 26, "4": 6, "5": 4, "6": 2, "7 to 39": 14}, "modes_that_carry_the_most_heat": [{"branch": 3, "at": "q = (1/9, 0, 0)", "equivalent_wavevectors": 6, "frequency_cm-1": 45, "speed_km_per_s": 6.5, "lifetime_ps": 49, "percent_of_heat": 6.3}, {"branch": 2, "at": "q = (1/9, 0, 0)", "equivalent_wavevectors": 6, "frequency_cm-1": 23, "speed_km_per_s": 3.4, "lifetime_ps": 94, "percent_of_heat": 3.2}, {"branch": 2, "at": "q = (0, 1/9, 1/3)", "equivalent_wavevectors": 6, "frequency_cm-1": 33, "speed_km_per_s": 3.4, "lifetime_ps": 77, "percent_of_heat": 2.4}, {"branch": 1, "at": "q = (1/9, 0, 1/3)", "equivalent_wavevectors": 6, "frequency_cm-1": 33, "speed_km_per_s": 3.3, "lifetime_ps": 78, "percent_of_heat": 2.3}, {"branch": 3, "at": "q = (1/9, 1/9, 0)", "equivalent_wavevectors": 6, "frequency_cm-1": 78, "speed_km_per_s": 6.1, "lifetime_ps": 22, "percent_of_heat": 2.0}, {"branch": 3, "at": "q = (1/9, 1/9, 1/3)", "equivalent_wavevectors": 12, "frequency_cm-1": 84, "speed_km_per_s": 5.8, "lifetime_ps": 13, "percent_of_heat": 1.9}, {"branch": 1, "at": "q = (1/9, 0, 0)", "equivalent_wavevectors": 6, "frequency_cm-1": 19, "speed_km_per_s": 2.8, "lifetime_ps": 74, "percent_of_heat": 1.8}, {"branch": 3, "at": "q = (2/9, 0, 0)", "equivalent_wavevectors": 6, "frequency_cm-1": 90, "speed_km_per_s": 6.2, "lifetime_ps": 18, "percent_of_heat": 1.5}], "heat_capacity_weighted_anharmonic_linewidth_percent_of_frequency": 1.3, "cubic_forces_at_classical_thermal_displacements_percent_of_harmonic": 19, "four_phonon_percent_of_heat_carrying_phonons_scattering": 6, "tunnelling_percent_of_conductivity": 3}, "structure": {"cell": {"a": 6.118, "c": 15.475}, "sites": [["Ca", "6c", 0, 0, 0.3531], ["Pd", "9d", 0.5, 0, 0.5], ["O", "6c", 0, 0, 0.103], ["O", "18h", 0.1499, 0.8501, 0.2375]], "relaxed_in": "r²SCAN", "starting_structure": "a guess, made by putting other elements into another crystal's structure, and relaxing or resizing it with learned potentials"}, "ground_state": {"method": "r²SCAN", "program": "dft", "energy_above_hull_meV_per_atom": 0, "magnetic_order": "none"}, "notes_on_the_results": {"notes": ["The conductivity would be 7% higher without four-phonon scattering, and 1% lower in the relaxation-time approximation.", "Our own correction for the longest sound waves, which phono3py's mesh samples poorly, gives 10% of the conductivity.", "The grains' walls are taken to scatter every phonon. The conductivity in grains includes 0.37 W/(m K) of tunnelling, which was calculated again with the walls' scattering added to the modes' widths. The values by axis within one grain include tunnelling.", "Tunnelling isn't calculated again for the mean values without four-phonon scattering and with one isotope of each element, but is held at 0.37 W/(m K).", "By the fitted force constants, the lowest optical mode at Γ is 165 cm⁻¹, moving the atoms mostly perpendicular to c, with 78% of its kinetic energy on Pd and 22% on O (22% on O2); and the lowest mode of the waves that double the cell, at q = (0, 0, 3/2), is 71 cm⁻¹, moving the atoms mostly perpendicular to c, with 74% of its kinetic energy on Pd and 25% on O (16% on O2). A mode can be low because its atoms are heavy, so these shares needn't show which atom is held most loosely.", "A separate calculation of its harmonic spectrum, by frozen waves, found no imaginary mode at its own wavevectors.", "The remaining notes are on the crystal's structure and ground state.", "Learned potentials relaxed some other structures of this formula and put them higher, and DFT didn't calculate them, so one may still be lower."]}, "run_times": {"this_property": ["Drawing of randomly displaced supercells: 2 s on 4 vCPUs (AMD EPYC).", "r²SCAN single point, 80 runs: from 9 s (52 atoms, 9 k-points) to 39 s (65 atoms, 3×3×3 k-mesh) on 16 vCPUs (AMD EPYC), summing to 19 min.", "r²SCAN single point, 12 runs (39 atoms, 12 k-points): 20 to 33 s each on 4 vCPUs (AMD EPYC), summing to 5.8 min.", "r²SCAN DFPT permittivity and Born charges with their ground state (13 atoms, 5×5×5 k-mesh, further k-points of its own for the field's response): 17 s on 16 vCPUs (AMD EPYC).", "phono3py and FourPhonon, phonon Boltzmann transport with three-phonon scattering and randomly sampled four-phonon processes, after a fit of force constants to given forces (13 atoms, 729 three-phonon q-points): 4.6 min on 16 vCPUs (AMD EPYC).", "Together these used 6.8 vCPU-hours."]}}